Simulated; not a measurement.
{"formula": "Fr2KCuF6", "space_group": "Fm-3m", "property": "magnetic ground state among collinear orders", "method": {"name": "r²SCAN", "program": "dft", "known_error": "On insulators without a U in our tests, it told rightly whether a magnet has a net moment or is an antiferromagnet in 124 of 135, missed measured ordered moments by 0.4 μB on average, and gave an order to 9 of 22 that really have none."}, "notes": ["The moments are spins alone, and a site's is that within a sphere whose radius is about 0.4 of its atom's shortest bond.", "The values with spin–orbit coupling rest on a further run, with no atom moved and the spins started along c. All the others leave it out.", "Nearly all the compounds of Fr from which the hull is built are copies of like elements' compounds, so a missing competing phase is likelier than usual."], "caution": "Some of these results are doubtful; see the notes after them.", "structure": {"cell": {"a": 9.057}, "sites": [["Fr", "8c", 0.25, 0.25, 0.25], ["K", "4a", 0, 0, 0], ["Cu", "4b", 0.5, 0.5, 0.5], ["F", "24e", 0.2894, 0, 0]], "relaxed_in": "r²SCAN", "starting_structure": "a guess, made by putting other elements into another crystal's structure, with its cell estimated from like compounds, by learned potentials and a fit to DFT's volumes"}, "values": {"magnetic_order": "antiferromagnetic", "kind_of_order_is_decided_in_this_method": true, "net_moment_μB_per_formula_unit": 0.0, "site_moments_μB": {"Cu": [1.22, -1.22], "F": [0.13, -0.13]}, "with_spin_orbit": {"sizes_of_spin_moments_μB": {"Cu": 1.21}}, "without_it_on_the_same_k_points": {"sizes_of_spin_moments_μB": {"Cu": 1.22}}, "list_of_orders": [{"order": "the ground state's order (spins opposed in half of the Cu–Cu pairs at 6.40 Å)", "energy_meV_per_magnetic_atom": -0.8}, {"order": "spins opposed in 2/3 of the Cu–Cu pairs at 6.40 Å", "energy_meV_per_magnetic_atom": -0.1}, {"order": "parallel spins", "energy_meV_per_magnetic_atom": 0}, {"order": "no moments", "energy_meV_per_magnetic_atom": 1217}]}, "ground_state": {"method": "r²SCAN", "program": "dft", "energy_above_hull_meV_per_atom": 0}, "notes_on_the_results": {"notes": ["By their coarse meshes of k-points, the list's energies can be several meV off.", "The lowest orders that were compared lie within 1 meV per magnetic atom of each other, so in this method the crystal would order only below about 10 K, if at all, unless other pairs of spins couple more strongly.", "Spins are opposed in half of the Cu–Cu pairs at 6.40 Å and in all at 9.06 Å. The spins form alternating (111) layers, 5.2 Å apart. With its spins parallel, the net moment is 2.00 μB per formula unit, which counts the spin outside the spheres too.", "This is the lowest state found from four collinear starts. The list's distances and energies, per Cu, are from rougher runs with fewer k-points, on the structure relaxed from parallel spins. With the full k-points, and relaxed only where that promised a gain, this state lies 0.8 meV per Cu below parallel spins. Relaxing this order promised next to no gain, so its structure is the one to which the parallel start relaxed. In the list, the state at +1217 is a metal.", "Without a U, the gap in r²SCAN of a compound with moments on an open d shell can be several times too narrow."]}}